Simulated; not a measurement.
{"formula": "Ta6NbRu", "space_group": "I4/mmm", "property": "Bader charges", "method": {"name": "r²SCAN, with Bader's analysis of the density", "program": "our DFT code", "known_error": "In our tests on over 100 crystals, our DFT code's and VASP's mean charges of an element differed by 0.01 e in the median, and by about 0.3 e at most, in perchlorates, where our DFT code's match a calculation with all the electrons."}, "notes": ["Sites are numbered by element in the order of the structure's list, and are given only where an element's atoms differ by 0.05 e or more.", "A Bader charge is not an oxidation state: in a salt it's usually smaller, and in an alloy it also counts how the atoms share the space.", "Our own script averages the atoms' charges, and gives any maximum of the density on a bond between two like atoms of a non-metal or metalloid to those atoms.", "Electrons between the atoms, as in an electride, count as an atom's unless the density has a maximum there.", "The values leave out spin–orbit coupling."], "values": {"mean_charges_e": {"Ta": 0.22, "Nb": 0.18, "Ru": -1.47}, "charges_of_unlike_sites_e": {"Ta1": 0.02, "Ta2": 0.31}, "mean_basin_volumes_Å3": {"Ta": 17.0, "Nb": 15.9, "Ru": 20.2}}, "structure": {"cell": {"a": 4.586, "c": 13.151}, "sites": [["Ta", "4e", 0, 0, 0.2471], ["Ta", "8g", 0, 0.5, 0.1211], ["Nb", "2a", 0, 0, 0], ["Ru", "2b", 0, 0, 0.5]], "relaxed_in": "r²SCAN", "starting_structure": "a guess, made by putting other elements into another crystal's structure, and relaxing or resizing it with learned potentials"}, "ground_state": {"method": "r²SCAN", "program": "our DFT code", "energy_above_hull_meV_per_atom": 7, "magnetic_order": "none"}, "run_times": {"this_property": ["Our DFT code, r²SCAN single point with Bader charges (8 atoms, 800 k-points): 47 s on 4 vCPUs (AMD EPYC)."]}}